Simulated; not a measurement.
{"material": "Cmcm CrB(010) on P6₃mc InN(10-10)", "family": "metals on semiconductors and insulators", "design": {"substrate": "InN", "film": "CrB", "fit": 1}, "method": "One abrupt interface between two stoichiometric slabs in vacuum, at 0 K, with the film strained to the substrate. Indices are on the axes of each space group's standard setting. Each crystal was relaxed beforehand in r²SCAN+rVV10 in VASP. The learned potential PET-MAD ranked its faces and endings, and with D3 chose the arrangement, and but for magnetic metals and some other magnets set the film's thinning and inner displacements and each slab's far face, which DFT holds as they are. r²SCAN+rVV10 in our DFT code (PAW, 480 eV, dipole correction) relaxed up to 6 Å on each side of the interface, and the same atoms of each slab alone, for up to three pairs of endings. The values are those of the pair with the highest work of separation less the cost of its two cuts, which is the potential's less what the bare slabs gain in DFT. Band edges are those of the unstrained bulk crystals in HSE06, plus any spin–orbit shift from r²SCAN in VASP, lined up by the atoms' potentials in each slab's middle, and followed to the interface along any field there.", "check_against_measurements": {"summary": "The barriers were compared with published measurements on 249 pairs, whatever face was measured and with a pair's two barriers related by its measured gap, and were 0.45 eV off for electrons and 0.53 for holes (root mean square), with the largest misses on wide gaps. Their differences between two substrates under one metal beat predicting none, though for electrons only narrowly without the gaps of over 5 eV, but those between two metals on one substrate didn't: they were 0.44 eV off against 0.38, though 70% of those measured at 0.2 eV or more had the right sign. The works were compared with those of 62 pairs, mostly from liquid drops on ceramics or glass and then raised by 28% (the median by which the solid metals' calculated surface energies exceed their liquids' measured surface tensions), and were 0.76 J/m² too high on average, most of all on nitrides, SiC and diamond, and their differences were worse than predicting none (1.04 against 0.54 J/m²). The dipole is unchecked. Where two metals' barriers were calculated to differ by 0.65 eV or more, the measured difference was typically a third of that, so a ranking of metals is the calculation's, and may not hold in real contacts. The 25 electron barriers that were calculated at 0.6 eV or less, with 1.5 eV or more for holes, were 0.5 eV too low on average. About a fifth of the library was added after this comparison: most of its magnets, ordered alloys and semimetals, every crystal of over 24 atoms, and those with Pr, Nd or a noble gas. Eleven electron barriers with those metals, seven of them Cr's, were then 0.77 eV off, or 0.43 without Cr on BN, which was 2.2 eV too low. Three more were stopped unfinished.", "properties": {"electron barrier": {"bar": "missed, with an error in a change of substrate of 0.63 eV, against a bar of 0.40 and 1.31 for predicting no change", "least_change_taken_as_resolved": "0.65 eV"}, "hole barrier": {"bar": "missed, with an error in a change of substrate of 0.80 eV, against a bar of 0.40 and 1.71 for predicting no change", "least_change_taken_as_resolved": "0.8 eV"}}, "failed": {"a barrier's change between two metals on one substrate": "an error of 0.44 eV, against a bar of 0.40 and 0.38 for predicting no change", "work of separation": "an error in a change of 1.04 J/m², against a bar of 0.45 and 0.54 for predicting no change"}}, "known_limit": "Against measurements of liquid metals on crystals with a gap, this method's works of separation did worse than predicting no change. They are those of ideal, clean faces, and can be many times the measured ones, above all on diamond, SiC and nitrides.", "warnings": ["Nothing tests how far the two crystals would react in time, or whether this interface could be grown. Other faces, endings or oxygen contents can give very different values."], "caution": "Some of these results are doubtful; see the notes after them.", "substrate": {"formula": "InN", "space_group": "P6_3mc", "lattice_lengths_A": [3.54, 3.54, 5.723], "face": "(10-10)", "cells_in_the_ending": 1, "outer_planes_before_relaxing": "InN, InN at 1.0 Å", "on_the_relaxed_bare_face": "each element's outermost atom lies at a depth of 0.0 Å for N and 0.3 Å for In", "hse06_gap_eV": 0.68, "r2scan_rvv10_gap_without_spin_orbit_coupling_eV": 0.04, "spin_orbit_coupling_included": true, "bare_ionisation_energy_eV": 5.89, "bare_electron_affinity_eV": 5.21}, "film": {"formula": "CrB", "space_group": "Cmcm", "lattice_lengths_A": [2.905, 7.79, 2.899], "face": "(010)", "cells_in_the_ending": 1, "outer_planes_before_relaxing": "Cr, B at 0.6 Å, B at 1.6 Å, Cr at 2.3 Å", "on_the_relaxed_bare_face": "each element's outermost atom lies at a depth of 0.0 Å for Cr and 0.3 Å for B", "note": "The lattice lengths are the unstrained crystal's, and the bare levels the strained film's.", "bare_work_function_eV": 4.19}, "fit": "7 cells of CrB(010) on 3 of InN(10-10), with [201] along [1-21-3], in 60.8 Å² and 180 atoms; the film is strained by +3.9% and −0.7% in the plane and −0.7% along its normal", "values": {"electron_barrier_eV": -0.77, "hole_barrier_eV": 1.45, "work_of_separation_J_per_m2": 2.9, "shortest_distance_across_A": 1.9, "interface_dipole_eV": -0.25}, "standard_errors": {"electron_barrier_eV": 0.77, "hole_barrier_eV": 0.77, "interface_dipole_eV": 0.77}, "definitions": {"electron_barrier_eV": "The substrate's conduction edge less the Fermi level.", "hole_barrier_eV": "The Fermi level less the substrate's valence edge.", "work_of_separation_J_per_m2": "The energy to part the interface into two relaxed slabs, with the film still strained.", "shortest_distance_across_A": "The shortest distance between an atom of the substrate and one of the film.", "interface_dipole_eV": "How far joining raises the film's levels against the substrate's, from where a common vacuum level puts them.", "standard_errors": "Rough allowances for tied endings, a field in a slab, charge in r²SCAN's bands or a semimetal's gap on the k-mesh. They aren't statistical, and leave out the method's own error."}, "search": ["the learned potential PET-MAD, with D3's dispersion, relaxed 32 placings of 2 pairs of endings, and has a work of separation of 2.98 J/m² for this one", "InN ends, before relaxing and in one cell of its face, in InN, InN at 1.0 Å", "CrB ends, before relaxing and in one cell of its face, in Cr, B at 0.6 Å, B at 1.6 Å, Cr at 2.3 Å"], "other_endings": ["in the same DFT with CrB ending in B, Cr at 0.6 Å, Cr at 2.3 Å, B at 2.9 Å, which ranks 0.28 J/m² behind: electron barrier −0.66 eV, hole barrier 1.34 eV, dipole +0.46 eV and work of separation 2.62 J/m², with a bare work function of 5.00 eV for CrB and B–N nearest across (its joined cell's furthest atom, of N, moved 1.56 Å; less sure, for charge in r²SCAN's own bands, a negative barrier, a rearranged joined cell and the start of a reaction or of mixing)"], "bonding": "shortest distance across 1.90 Å (Cr–N, the film's atom first); contacts within 1.17 times their covalent radii and 0.7 Å of both atoms' shortest: Cr–N 6.6 per nm² at 1.90–2.42 Å, B–In 3.3 per nm² at 2.58–2.59 Å, Cr–In 13.2 per nm² at 2.58–3.22 Å", "structure": {"cell_A": [[3.54, 5.723, 0.0], [-7.081, 5.723, 0.0], [0.0, 0.0, 48.0]], "symbols": "In N In N In N In N In N In N In N In N In N In N In N In N In N In N In N In N In N In N In N In N In N In N In N In N In N In N In N In N In N In N In N In N In N In N In N In N In N In N In N In N In N In N In N In N In N In N In N In N Cr B B Cr Cr B B Cr Cr B B Cr Cr B B Cr Cr B B Cr Cr B B Cr Cr B B Cr Cr B B Cr Cr B B Cr Cr B B Cr Cr B B Cr Cr B B Cr Cr B B Cr Cr B B Cr Cr B B Cr Cr B B Cr Cr B B Cr Cr B B Cr Cr B B Cr Cr B B Cr Cr B B Cr", "substrate_atoms": 96, "positions_from_the_learned_potential_A": [[-1.77, 5.55, 7.18], [-1.77, 9.26, 6.89], [-3.54, 8.6, 7.83], [-3.54, 6.45, 7.91], [-0.0, 5.71, 10.01], [-3.54, 3.56, 9.94], [-1.77, 8.61, 10.96], [-1.77, 6.44, 10.97], [-1.77, 5.73, 13.02], [-1.77, 9.29, 13.02], [-3.54, 8.6, 14.04], [-3.54, 6.43, 14.04], [-0.0, 5.73, 16.08], [-3.54, 3.57, 16.08], [-1.77, 8.6, 17.1], [-1.77, 6.43, 17.1], [-1.77, 5.73, 19.15], [-1.77, 9.29, 19.15], [-3.54, 8.6, 20.17], [-3.54, 6.43, 20.17], [-0.0, 5.73, 22.21], [-3.54, 3.57, 22.21], [-1.77, 8.6, 23.24], [-1.77, 6.43, 23.24], [-1.76, 5.74, 25.28], [-1.75, 9.3, 25.27], [-3.54, 8.59, 26.18], [-3.53, 6.43, 26.31], [0.02, 5.74, 28.46], [-3.48, 3.61, 28.25], [-1.74, 8.73, 29.19], [-1.84, 6.41, 29.57], [-5.31, 5.55, 7.18], [1.77, 3.54, 6.89], [-0.0, 2.88, 7.83], [-0.0, 0.72, 7.91], [-3.54, 5.71, 10.01], [-3.54, 9.28, 9.94], [1.77, 2.89, 10.96], [-5.31, 6.44, 10.97], [-5.31, 5.73, 13.02], [1.77, 3.57, 13.02], [0.0, 2.87, 14.04], [0.0, 0.7, 14.04], [-3.54, 5.73, 16.08], [-3.54, 9.29, 16.08], [1.77, 2.87, 17.1], [-5.31, 6.43, 17.1], [-5.31, 5.73, 19.15], [1.77, 3.57, 19.15], [0.0, 2.87, 20.17], [0.0, 0.7, 20.17], [-3.54, 5.73, 22.21], [-3.54, 9.29, 22.21], [1.77, 2.87, 23.24], [-5.31, 6.43, 23.24], [-5.32, 5.75, 25.28], [1.74, 3.59, 25.27], [0.0, 2.88, 26.29], [-0.02, 0.72, 26.33], [-3.52, 5.78, 28.35], [-3.52, 9.33, 28.17], [-5.19, 8.67, 29.33], [-5.31, 6.43, 29.37], [1.77, 5.55, 7.18], [-1.77, 3.54, 6.89], [-3.54, 2.88, 7.83], [-0.0, 6.45, 7.91], [-3.54, 11.44, 10.01], [-0.0, 3.56, 9.94], [-1.77, 2.89, 10.96], [1.77, 6.44, 10.97], [1.77, 5.73, 13.02], [-1.77, 3.57, 13.02], [-3.54, 2.87, 14.04], [0.0, 6.43, 14.04], [-0.0, 0.01, 16.08], [-0.0, 3.57, 16.08], [-1.77, 2.87, 17.1], [1.77, 6.43, 17.1], [1.77, 5.73, 19.15], [-1.77, 3.57, 19.15], [-3.54, 2.87, 20.17], [0.0, 6.43, 20.17], [-0.0, 0.01, 22.21], [-0.0, 3.57, 22.21], [-1.77, 2.87, 23.24], [1.77, 6.43, 23.24], [1.76, 5.75, 25.28], [-1.75, 3.58, 25.28], [-3.52, 2.85, 26.23], [-0.0, 6.41, 26.4], [-0.03, 0.05, 28.37], [0.02, 3.57, 28.36], [-1.77, 3.06, 29.41], [1.78, 6.23, 29.63], [-3.14, 2.65, 41.11], [-0.1, 6.32, 40.7], [-0.86, 7.55, 39.61], [-1.37, 5.51, 38.99], [-0.86, 7.55, 37.38], [-1.37, 5.51, 36.78], [-2.13, 6.73, 35.76], [-0.1, 6.33, 35.17], [-3.13, 2.65, 33.55], [-0.11, 6.32, 32.93], [-0.79, 7.56, 31.93], [-1.46, 5.59, 31.29], [-4.66, 5.1, 41.11], [-1.62, 8.78, 40.7], [-2.38, 10.0, 39.61], [-2.88, 7.96, 38.99], [-2.38, 10.01, 37.38], [-2.88, 7.96, 36.78], [-3.64, 9.19, 35.76], [-1.62, 8.78, 35.16], [-4.68, 5.09, 33.52], [-1.63, 8.77, 32.9], [-2.42, 9.99, 31.82], [-2.8, 7.85, 31.37], [-2.13, 6.73, 41.11], [-2.63, 4.69, 40.7], [-3.39, 5.91, 39.61], [-3.89, 3.87, 38.99], [-3.39, 5.92, 37.38], [-3.9, 3.87, 36.78], [-4.65, 5.1, 35.76], [-2.63, 4.69, 35.17], [-2.13, 6.72, 33.54], [-2.63, 4.69, 32.93], [-3.45, 5.88, 31.92], [-3.9, 3.84, 31.4], [0.91, 1.83, 41.11], [-6.68, 5.51, 40.7], [-0.36, 1.01, 39.61], [2.68, 4.69, 38.99], [-0.35, 1.01, 37.38], [2.68, 4.69, 36.78], [1.92, 5.92, 35.76], [-6.68, 5.51, 35.15], [0.93, 1.84, 33.52], [-6.67, 5.5, 32.88], [-0.29, 1.05, 31.93], [2.58, 4.81, 31.32], [-3.64, 9.19, 41.11], [-4.15, 7.14, 40.7], [-4.91, 8.37, 39.61], [-5.41, 6.32, 38.99], [-4.91, 8.37, 37.38], [-5.41, 6.32, 36.78], [0.91, 1.83, 35.76], [-4.15, 7.14, 35.16], [-3.64, 9.19, 33.51], [-4.16, 7.14, 32.9], [-4.87, 8.4, 31.88], [-5.4, 6.34, 31.22], [-0.61, 4.28, 41.11], [-1.12, 2.24, 40.7], [-1.87, 3.46, 39.61], [1.16, 7.14, 38.99], [-1.87, 3.46, 37.38], [1.16, 7.14, 36.78], [-3.14, 2.65, 35.76], [-1.11, 2.24, 35.17], [-0.62, 4.27, 33.55], [-1.12, 2.24, 32.93], [-1.88, 3.46, 31.9], [1.25, 7.03, 31.34], [1.92, 5.92, 41.11], [1.41, 3.87, 40.7], [0.66, 5.1, 39.61], [0.15, 3.05, 38.99], [0.66, 5.1, 37.38], [0.15, 3.05, 36.78], [-0.61, 4.28, 35.76], [1.42, 3.88, 35.16], [1.93, 5.92, 33.54], [1.43, 3.9, 32.91], [0.57, 5.08, 31.92], [0.15, 3.1, 31.43]], "relaxed_positions_A": [[-1.77, 5.55, 7.18], [-1.77, 9.26, 6.89], [-3.54, 8.6, 7.83], [-3.54, 6.45, 7.91], [-0.0, 5.71, 10.01], [-3.54, 3.56, 9.94], [-1.77, 8.61, 10.96], [-1.77, 6.44, 10.97], [-1.77, 5.73, 13.02], [-1.77, 9.29, 13.02], [-3.54, 8.6, 14.04], [-3.54, 6.43, 14.04], [0.0, 5.73, 16.08], [-3.54, 3.57, 16.08], [-1.77, 8.6, 17.1], [-1.77, 6.43, 17.1], [-1.77, 5.73, 19.15], [-1.77, 9.29, 19.15], [-3.54, 8.6, 20.17], [-3.54, 6.43, 20.17], [0.0, 5.73, 22.21], [-3.54, 3.57, 22.21], [-1.77, 8.6, 23.24], [-1.77, 6.43, 23.24], [-1.76, 5.73, 25.29], [-1.74, 9.3, 25.26], [-3.54, 8.6, 26.2], [-3.54, 6.44, 26.31], [0.01, 5.72, 28.47], [-3.47, 3.61, 28.26], [-1.71, 8.66, 29.19], [-1.84, 6.39, 29.56], [-5.31, 5.55, 7.18], [1.77, 3.54, 6.89], [0.0, 2.88, 7.83], [-0.0, 0.72, 7.91], [-3.54, 5.71, 10.01], [-3.54, 9.28, 9.94], [1.77, 2.89, 10.96], [-5.31, 6.44, 10.97], [-5.31, 5.73, 13.02], [1.77, 3.57, 13.02], [0.0, 2.87, 14.04], [0.0, 0.7, 14.04], [-3.54, 5.73, 16.08], [-3.54, 9.29, 16.08], [1.77, 2.87, 17.1], [-5.31, 6.43, 17.1], [-5.31, 5.73, 19.15], [1.77, 3.57, 19.15], [0.0, 2.87, 20.17], [0.0, 0.7, 20.17], [-3.54, 5.73, 22.21], [-3.54, 9.29, 22.21], [1.77, 2.87, 23.24], [-5.31, 6.43, 23.24], [-5.32, 5.74, 25.29], [1.75, 3.58, 25.26], [0.01, 2.87, 26.29], [-0.01, 0.71, 26.34], [-3.53, 5.77, 28.36], [-3.48, 9.33, 28.18], [-5.17, 8.68, 29.34], [-5.3, 6.46, 29.4], [1.77, 5.55, 7.18], [-1.77, 3.54, 6.89], [-3.54, 2.88, 7.83], [-0.0, 6.45, 7.91], [-3.54, 11.44, 10.01], [-0.0, 3.56, 9.94], [-1.77, 2.89, 10.96], [1.77, 6.44, 10.97], [1.77, 5.73, 13.02], [-1.77, 3.57, 13.02], [-3.54, 2.87, 14.04], [0.0, 6.43, 14.04], [0.0, 0.01, 16.08], [0.0, 3.57, 16.08], [-1.77, 2.87, 17.1], [1.77, 6.43, 17.1], [1.77, 5.73, 19.15], [-1.77, 3.57, 19.15], [-3.54, 2.87, 20.17], [0.0, 6.43, 20.17], [0.0, 0.01, 22.21], [0.0, 3.57, 22.21], [-1.77, 2.87, 23.24], [1.77, 6.43, 23.24], [1.76, 5.74, 25.3], [-1.75, 3.57, 25.27], [-3.52, 2.85, 26.24], [-0.01, 6.41, 26.4], [-0.01, 0.05, 28.4], [0.04, 3.55, 28.34], [-1.75, 2.98, 29.37], [1.77, 6.3, 29.6], [-3.15, 2.66, 41.13], [-0.11, 6.34, 40.72], [-0.87, 7.57, 39.63], [-1.37, 5.52, 39.02], [-0.87, 7.57, 37.4], [-1.38, 5.52, 36.8], [-2.13, 6.75, 35.78], [-0.11, 6.34, 35.17], [-3.14, 2.67, 33.56], [-0.12, 6.34, 32.93], [-0.8, 7.58, 31.93], [-1.44, 5.6, 31.33], [-4.66, 5.12, 41.13], [-1.63, 8.79, 40.72], [-2.39, 10.02, 39.63], [-2.89, 7.98, 39.02], [-2.39, 10.02, 37.4], [-2.89, 7.98, 36.8], [-3.65, 9.2, 35.78], [-1.63, 8.8, 35.17], [-4.69, 5.1, 33.55], [-1.64, 8.8, 32.91], [-2.42, 10.02, 31.84], [-2.82, 7.9, 31.4], [-2.14, 6.75, 41.13], [-2.64, 4.7, 40.72], [-3.4, 5.93, 39.63], [-3.9, 3.89, 39.02], [-3.4, 5.93, 37.4], [-3.9, 3.89, 36.8], [-4.66, 5.11, 35.78], [-2.64, 4.7, 35.18], [-2.14, 6.75, 33.55], [-2.64, 4.7, 32.92], [-3.44, 5.9, 31.95], [-3.91, 3.86, 31.41], [0.9, 1.84, 41.13], [-6.69, 5.52, 40.72], [-0.36, 1.03, 39.63], [2.67, 4.7, 39.02], [-0.36, 1.03, 37.4], [2.67, 4.71, 36.8], [1.91, 5.93, 35.78], [-6.69, 5.52, 35.16], [0.92, 1.85, 33.56], [-6.68, 5.51, 32.88], [-0.3, 1.06, 31.95], [2.55, 4.81, 31.34], [-3.65, 9.2, 41.13], [-4.16, 7.16, 40.72], [-4.92, 8.38, 39.63], [-5.42, 6.34, 39.02], [-4.91, 8.39, 37.4], [-5.42, 6.34, 36.8], [0.9, 1.84, 35.78], [-4.16, 7.16, 35.17], [-3.65, 9.21, 33.55], [-4.17, 7.16, 32.91], [-4.88, 8.41, 31.9], [-5.41, 6.35, 31.28], [-0.62, 4.3, 41.13], [-1.12, 2.25, 40.72], [-1.88, 3.48, 39.63], [1.16, 7.16, 39.02], [-1.88, 3.48, 37.4], [1.15, 7.16, 36.8], [-3.14, 2.66, 35.78], [-1.12, 2.26, 35.18], [-0.63, 4.3, 33.57], [-1.12, 2.26, 32.93], [-1.88, 3.49, 31.89], [1.24, 7.07, 31.37], [1.91, 5.93, 41.13], [1.41, 3.89, 40.72], [0.65, 5.11, 39.63], [0.14, 3.07, 39.02], [0.65, 5.12, 37.4], [0.14, 3.07, 36.8], [-0.62, 4.3, 35.78], [1.41, 3.88, 35.17], [1.92, 5.93, 33.55], [1.41, 3.9, 32.92], [0.57, 5.1, 31.93], [0.15, 3.1, 31.44]], "largest_force_eV_per_A": 0.042}, "notes_on_the_results": {"warnings": ["r²SCAN all but closes InN's gap, so its edges are less sure.", "The Fermi level has reached r²SCAN's own conduction band, whose carriers hold it back, so the barriers are less sure. The edges are read just behind the relaxed atoms.", "A negative barrier's size isn't reliable, since the edges were corrected after the charge had settled, and the k-mesh misses the band's extremum. It means that there is little or no barrier, and that the other is about the gap."]}, "run_times": ["structure search with the learned potential PET-MAD and D3 (180 atoms): 294 s on 16 vCPUs (AMD EPYC).", "r²SCAN+rVV10 potentials and edges of a bulk crystal in our DFT code (4 atoms): 4 s on 16 vCPUs (AMD EPYC).", "HSE06 band edges of a bulk crystal in our DFT code (4 atoms): 6 s on 16 vCPUs (AMD EPYC).", "r²SCAN+rVV10 relaxation of a slab in our DFT code, 5 runs (84 to 180 atoms): 76 to 1,429 s each on 16 vCPUs (Intel Xeon).", "r²SCAN+rVV10 single point of a slab in our DFT code, 2 runs (180 atoms): 266 to 270 s each on 60 vCPUs (AMD EPYC, Intel Xeon).", "r²SCAN+rVV10 single point of a slab in our DFT code, 3 runs (84 to 96 atoms): 66 to 110 s each on 16 vCPUs (AMD EPYC, Intel Xeon)."]}